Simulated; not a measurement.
{"title": "Sn dissolved in ordered TiTaN₂", "series": ["Guests in ordered TiTaN₂, between the sites", "Guests in ordered TiTaN₂, on the N site", "Guests in ordered TiTaN₂, on the Ta site", "Guests in ordered TiTaN₂, on the Ti site", "Sn in conducting nitrides, between the sites", "Sn in conducting nitrides, on a metal's site", "Sn in conducting nitrides, on a non-metal's site"], "method": "Plane-wave PAW DFT in our DFT code, in a neutral periodic cell of the ideal crystal, of fixed size, at 0 K, with no zero-point energy or spin–orbit coupling. The learned potential PET-OMat-S 1.0 proposed starting structures, and gives none of the values. r²SCAN relaxed them with quicker settings: a 2×2×2 k-mesh, a smearing of 0.2 eV, coarser grids, larger cores for a host's late metals, and plane waves that fade out around 390 eV. r²SCAN's energies are single points at those structures, on a 6×6×6 mesh (interpolated from a coarser one) with that cutoff at 510 eV and a search for lower electronic and magnetic states, and are extrapolated from a smearing of 0.1 eV to none. PBEsol, RPBE and optB86b-vdW gave single points on the coarse mesh, with spin only where r²SCAN has moments and with those structures stretched to each one's own lattice, and take r²SCAN's correction for the mesh. Tantalum has 13 valence electrons.", "definitions": "A solution energy is that of putting one guest atom in the crystal, and is positive where that costs energy. The guest comes from white (β) Sn. A removed host atom joins its own pure element (hexagonal close-packed Ti; body-centred cubic Ta; N₂ gas), so energies for different sites aren't for one equilibrium. A relaxation volume is by how much the defect would swell the crystal at a fixed shape (which the bulk modulus also assumes), from the cell's pressure. The strain energy is roughly what that swelling would take off the solution energy, and hasn't been taken off.", "known_errors": "These solution energies haven't been checked against measurements. In tests, a final mesh 1.6 times as dense moved 9 solution energies by 0.03 eV on average (0.9% of their size, and 0.06 eV at most). Cells of twice the size moved 15 solution energies by 0.05 eV on average (1.4% of their size, and 0.19 eV at most). VASP in our DFT code's place moved 9 solution energies by 0.01 eV on average (0.3% of their size, and 0.03 eV at most).", "host": {"name": "ordered TiTaN₂", "structure": "rock salt with its two metals in the γ-LiFeO₂ order, as a model of the random alloy", "space_group": "I4_1/amd (141)", "r²SCAN lattice constants, Å": [4.319, 4.319, 8.647], "r²SCAN bulk modulus, GPa": 322, "supercell": "128 sites, at least 12.22 Å from their images", "formation energy, eV per atom": {"r²SCAN": -1.5, "PBEsol": -1.53, "RPBE": -1.12, "optB86b-vdW": -1.53}, "r²SCAN mean Bader charges, e": {"Ti": 1.74, "Ta": 2.06, "N": -1.9}}, "sites": {"on the Ti site": {"solution energy, eV": {"against pure Ti": {"r²SCAN": 6.56, "PBEsol": 6.87, "RPBE": 6.46, "optB86b-vdW": 6.81}}, "agreement": "r²SCAN, PBEsol, RPBE and optB86b-vdW put it from 6.46 to 6.87 eV, a spread of 6% of r²SCAN's value.", "in r²SCAN": {"guest's nearest atoms' distances, Å": {"N": [2.15, 2.15, 2.16, 2.16, 2.16, 2.16]}, "guest's Bader charge, e": 2.16, "guest's Bader volume, Å³": 9.9, "guest's moment, μB": 0.0, "relaxation volume, Å³": 8.1, "those distances in the perfect crystal, Å": {"N": [2.14, 2.14, 2.16, 2.16, 2.16, 2.16]}, "guest's distance from the site, Å": 0.01, "largest move of a host atom, Å": 0.13, "strain energy of the fixed cell, eV": 0.05, "atoms around the guest (x y z from it, Å)": "N 0.00 2.15 -0.02; N 0.00 -2.15 -0.02; N 0.00 0.00 2.16; N 0.00 0.00 -2.16; N -2.16 0.00 0.01; N 2.16 0.00 0.01; Ti 2.23 0.00 -2.25; Ti -2.23 0.00 -2.24; Ti -0.01 2.25 2.23; Ti 0.00 -2.25 2.23; Ta -2.24 2.26 0.00; Ta 2.24 2.26 0.00; Ta -2.24 -2.26 0.00; Ta 2.24 -2.26 0.01; Ta -2.25 0.00 2.25; Ta 2.25 0.01 2.25; Ta 0.00 2.25 -2.26; Ta 0.00 -2.25 -2.27"}}, "on the Ta site": {"solution energy, eV": {"against pure Ta": {"r²SCAN": 4.74, "PBEsol": 5.17, "RPBE": 4.81, "optB86b-vdW": 5.09}}, "agreement": "r²SCAN, PBEsol, RPBE and optB86b-vdW put it from 4.74 to 5.17 eV, a spread of 9% of r²SCAN's value.", "in r²SCAN": {"guest's nearest atoms' distances, Å": {"N": [2.15, 2.15, 2.16, 2.16, 2.16, 2.17]}, "guest's Bader charge, e": 2.19, "guest's Bader volume, Å³": 10.0, "guest's moment, μB": 0.0, "relaxation volume, Å³": 5.1, "those distances in the perfect crystal, Å": {"N": [2.16, 2.16, 2.16, 2.16, 2.19, 2.19]}, "guest's distance from the site, Å": 0.01, "largest move of a host atom, Å": 0.12, "strain energy of the fixed cell, eV": 0.02, "atoms around the guest (x y z from it, Å)": "N 0.00 -2.15 0.03; N 0.00 2.15 0.03; N 0.00 0.00 -2.16; N 2.16 0.00 0.00; N -2.16 0.00 0.00; N 0.00 0.00 2.16; Ti 0.00 2.26 -2.19; Ti 0.00 -2.27 -2.18; Ti 2.21 0.00 2.25; Ti -2.22 -0.01 2.24; Ti 2.22 2.24 0.00; Ti -2.23 2.23 0.02; Ti 2.23 -2.24 0.00; Ti -2.23 -2.24 0.00; Ta 2.23 0.00 -2.24; Ta -2.23 0.01 -2.25; Ta 0.01 2.23 2.25; Ta 0.00 -2.23 2.25"}}, "on the N site": {"solution energy, eV": {"against pure N": {"r²SCAN": 10.67, "PBEsol": 10.95, "RPBE": 9.78, "optB86b-vdW": 10.73}}, "agreement": "r²SCAN, PBEsol, RPBE and optB86b-vdW put it from 9.78 to 10.95 eV, a spread of 11% of r²SCAN's value.", "in r²SCAN": {"guest's nearest atoms' distances, Å": {"Ti": [2.39, 2.44, 2.49], "Ta": [2.5, 2.5, 2.56], "N": [2.87, 2.95, 2.95, 3.01, 3.01, 3.04]}, "guest's Bader charge, e": -0.84, "guest's Bader volume, Å³": 18.6, "guest's moment, μB": 0.0, "relaxation volume, Å³": 23.3, "those distances in the perfect crystal, Å": {"Ti": [2.14, 2.16, 2.16], "Ta": [2.16, 2.16, 2.19]}, "guest's distance from the site, Å": 0.21, "largest move of a host atom, Å": 0.47, "strain energy of the fixed cell, eV": 0.42, "atoms around the guest (x y z from it, Å)": "Ti 0.02 -0.33 2.37; Ti 0.01 2.41 -0.39; Ti -0.01 -2.47 -0.32; Ta -2.46 -0.16 -0.40; Ta 2.47 -0.20 -0.38; Ta 0.02 -0.14 -2.56; N -0.01 2.07 1.98; N -2.18 -0.11 1.98; N 2.19 -0.09 1.98; N -2.18 2.06 -0.21; N 2.19 2.05 -0.21; N 0.02 -2.34 1.93; N -2.20 -2.28 -0.20; N 0.00 2.07 -2.41; N 2.19 -2.31 -0.20; N -2.15 -0.08 -2.48; N 2.17 -0.09 -2.47; N 0.00 -2.33 -2.36"}}, "added, as an interstitial": {"solution energy, eV": {"r²SCAN": 12.77, "PBEsol": 13.32, "RPBE": 12.38, "optB86b-vdW": 12.94}, "agreement": "r²SCAN, PBEsol, RPBE and optB86b-vdW put it from 12.38 to 13.32 eV, a spread of 7% of r²SCAN's value.", "in r²SCAN": {"form": "The guest is on a site of N, 0.54 Å from its centre. Empty or shared site: Ti (1.6 Å from the guest). An atom of Ti (2.4 Å from the guest) lies off the sites, 1.91 Å from an atom of N. An atom of N (2.6 Å from the guest) lies off the sites, 1.91 Å from an atom of Ti.", "guest's nearest atoms' distances, Å": {"Ti": [2.43, 2.48, 2.57], "Ta": [2.52, 2.58, 2.7], "N": [2.57, 2.88, 2.96, 3.03, 3.03, 3.04, 3.13]}, "guest's Bader charge, e": -0.78, "guest's Bader volume, Å³": 18.9, "guest's moment, μB": 0.0, "relaxation volume, Å³": 33.5, "atoms around the guest (x y z from it, Å)": "Ti 0.64 0.63 -2.26; Ti -2.38 0.24 0.65; Ta 0.11 -2.42 0.70; Ti 2.51 -0.04 0.56; N -0.62 -0.81 -2.36; Ta 0.23 2.49 0.65; Ta 0.19 0.10 2.69; N -2.47 0.11 -1.47; N 0.31 -2.55 -1.46; N 0.24 2.49 -1.69; N -2.07 -2.13 0.59; N 2.51 0.14 -1.71; N -2.01 2.33 0.56; N 2.28 -2.16 0.60; Ta -1.96 -2.01 -1.58; Ta -1.92 2.11 -1.60; N 2.35 2.24 0.57; N -2.03 0.08 2.69; N 0.16 -2.04 2.78", "strain energy of the fixed cell, eV": 0.87}}}, "run_times": ["r²SCAN relaxation of the perfect supercell, in our DFT code (128 atoms): 82 s on 16 vCPUs (AMD EPYC).", "r²SCAN single points at the full cutoff, on the fine mesh with a search for lower electronic states, and on the coarse mesh, in our DFT code (128 atoms): 733 s on 32 vCPUs (AMD EPYC).", "single points in PBEsol, RPBE, optB86b-vdW, in our DFT code (128 atoms): 118 s on 8 vCPUs (AMD EPYC).", "relaxations of a reference crystal or molecule in each functional, in our DFT code, 10 runs (1 to 8 atoms): 5 to 110 s each on 8 vCPUs (AMD EPYC).", "a search for single sites' forms with the learned potential PET-OMat-S 1.0, which only proposes structures, 3 runs (128 atoms): 47 to 103 s each on 4 vCPUs (AMD EPYC).", "r²SCAN relaxations of one site, in our DFT code, 3 runs (128 atoms): 99 to 203 s each on 8 vCPUs (AMD EPYC).", "r²SCAN single points at the full cutoff, on the fine mesh with a search for lower electronic states, and on the coarse mesh, in our DFT code, 12 runs (128 to 129 atoms): 45 to 66 s each on one H100.", "single points in PBEsol, RPBE, optB86b-vdW, in our DFT code, 4 runs (128 to 129 atoms): 10 to 54 s each on one H100.", "a search for forms and paths with the learned potential PET-OMat-S 1.0, which only proposes structures, 2 runs (129 atoms): 1,637 to 1,949 s each on 8 vCPUs (AMD EPYC).", "a stretch of the search for the lowest path, which is many r²SCAN relaxations and elastic bands, in our DFT code (129 atoms): 778 s on one H100."]}